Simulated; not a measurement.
{"formula": "Ra2SrTeO6", "space_group": "Fm-3m", "property": "band gap", "method": {"name": "HSE06, without phonons or spin–orbit coupling, but for the values that name the coupling", "program": "dft", "known_error": "In our tests on crystals other than halides to which it gave 4 to 6 eV, HSE06 missed 14 measured band gaps by 0.4 eV on average, nearly always too narrow, and 28 edges of absorption by as much, either way."}, "notes": ["The change that spin–orbit coupling makes to the gap is from HSE06 made self-consistent with it.", "The remaining notes are on the crystal's structure and ground state.", "Nearly all the compounds of Ra from which the hull is built are copies of like elements' compounds, so a missing competing phase is likelier than usual."], "values": {"band_gap_eV": 4.97, "gap_type": "direct", "valence_top_at": "Γ", "conduction_bottom_at": "Γ", "least_direct_gap_eV": 4.97, "band_gap_with_spin_orbit_eV": 4.97, "least_direct_gap_with_spin_orbit_eV": 4.97}, "structure": {"cell": {"a": 8.694}, "sites": [["Ra", "8c", 0.25, 0.25, 0.25], ["Sr", "4a", 0, 0, 0], ["Te", "4b", 0.5, 0.5, 0.5], ["O", "24e", 0.2772, 0, 0]], "relaxed_in": "r²SCAN", "starting_structure": "a guess, made by putting other elements into another crystal's structure, with its cell estimated from like compounds, by learned potentials and a fit to DFT's volumes"}, "ground_state": {"method": "r²SCAN", "program": "dft", "energy_above_hull_meV_per_atom": 0, "band_gap_eV": 3.98, "band_gap_with_spin_orbit_eV": 3.99, "magnetic_order": "none"}, "notes_on_the_results": {"notes": ["The remaining notes are on the crystal's structure and ground state.", "The crystal's relaxation began in space group R-3 with 10 atoms in the primitive cell, and ended within 0.03 Å of the higher symmetry of space group Fm-3m."]}, "run_times": {"this_property": ["HSE06 single point with band energies (10 atoms, 3×3×3 k-mesh, bands at 3 k-points): 11 s on 16 vCPUs (Intel Xeon).", "HSE06 single point (10 atoms, 3×3×3 k-mesh): 9 s on 16 vCPUs (AMD EPYC).", "HSE06+SOC single point (10 atoms, 3×3×3 k-mesh): 1.8 min on 16 vCPUs (Intel Xeon).", "Together these used 33 vCPU-minutes."]}}